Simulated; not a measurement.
{"series": "Adsorption of the fluorocarbons on hydroxylated wurtzite ZnO(10-10), with 3.0 terminal OH, 3.0 bridging OH and 3.0 H₂O per nm²", "what_changes": "the carbon frame", "about": "These values are gathered from the members' own records, and the series may have further members that aren't given here. A pair of members is compared in the methods that have both. The methods disagree on it if two put it in opposite orders, each by more than any stated margin, and it's otherwise too close to tell if one is within that margin. Signs are counted likewise. A percentage is null where the mean size is within the margin. Agreement between methods doesn't show that they're right.", "quantities": [{"quantity": "adsorption energy, in eV", "methods_and_checks": ["Plane-wave PAW DFT, with one adsorbate in a periodic slab's cell. A learned potential proposed the poses, r²SCAN+rVV10 relaxed the best, and the other functionals took its lowest structure, which they relaxed again on metals and left as it was elsewhere, so another form may be lower in them. Each value is for the lowest structure found in which the adsorbate stays whole, counted from the clean slab and the free adsorbate, and is negative for binding. A member that reacted in every start, or in effect in its lowest structure, is missing. Reactions weren't searched for and no barrier was calculated, so a member with no remark on a lower product may be only metastable too. Members can also differ in their cell, as each one's coverage shows, and unlike surfaces in their slab's thickness and in how fully they're ended."], "members": [{"member": "CF4", "note": "0.7 per nm²; no bond to the surface; its class is unchecked against measurements", "r²SCAN+rVV10": -0.31, "rev-vdW-DF2": -0.2, "RPBE-D3": -0.17, "HSE06-D3": -0.19, "ωB97M-V": -0.28}, {"member": "C4F6", "note": "0.7 per nm²; hydrogen-bonded; the search also met a lower product of a reaction, at -1.30 eV in r²SCAN+rVV10; its class is unchecked against measurements", "r²SCAN+rVV10": -0.55, "rev-vdW-DF2": -0.39, "RPBE-D3": -0.36, "HSE06-D3": -0.43, "ωB97M-V": -0.51}, {"member": "C4F8", "note": "0.7 per nm²; no bond to the surface; its class is unchecked against measurements", "r²SCAN+rVV10": -0.56, "rev-vdW-DF2": -0.36, "RPBE-D3": -0.29, "HSE06-D3": -0.35, "ωB97M-V": -0.51}], "agreement": {"margin": 0.05, "all methods": {"on_each_member's_sign": {"agree": 3, "disagree": 0}, "on_each_pair's_order": {"agree": 2, "disagree": 0, "too_close_to_tell": 1}}, "rev-vdW-DF2 against r²SCAN+rVV10": {"on_each_member's_sign": {"agree": 3, "disagree": 0}, "on_each_pair's_order": {"agree": 2, "disagree": 0, "too_close_to_tell": 1}, "mean_difference": 0.157, "mean_absolute_difference_as_percent_of_the_mean_size": 33.1, "mean_absolute_difference_in_changes_between_members_as_percent_of_their_mean_size": 36.0}, "RPBE-D3 against r²SCAN+rVV10": {"on_each_member's_sign": {"agree": 3, "disagree": 0}, "on_each_pair's_order": {"agree": 2, "disagree": 0, "too_close_to_tell": 1}, "mean_difference": 0.2, "mean_absolute_difference_as_percent_of_the_mean_size": 42.3, "mean_absolute_difference_in_changes_between_members_as_percent_of_their_mean_size": 52.0}, "HSE06-D3 against r²SCAN+rVV10": {"on_each_member's_sign": {"agree": 3, "disagree": 0}, "on_each_pair's_order": {"agree": 2, "disagree": 0, "too_close_to_tell": 1}, "mean_difference": 0.15, "mean_absolute_difference_as_percent_of_the_mean_size": 31.7, "mean_absolute_difference_in_changes_between_members_as_percent_of_their_mean_size": 36.0}, "ωB97M-V against r²SCAN+rVV10": {"on_each_member's_sign": {"agree": 3, "disagree": 0}, "on_each_pair's_order": {"agree": 2, "disagree": 0, "too_close_to_tell": 1}, "mean_difference": 0.04, "mean_absolute_difference_as_percent_of_the_mean_size": 8.5, "mean_absolute_difference_in_changes_between_members_as_percent_of_their_mean_size": 8.0}}}]}